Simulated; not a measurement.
{"formula": "KSb(CO3)2", "space_group": "C2/c", "property": "orbital make-up of the electronic states", "method": {"name": "r²SCAN, with Löwdin's projections of the states", "program": "our DFT code", "known_error": "In our tests on 61 crystals, our DFT code and VASP agreed within 0.05 eV on a centre and 1 point on a share nine times in ten, but another choice of orbitals often changes a share by 10 to 60% of itself, and typically moves a centre by 0.1 eV, or by 0.3 for an early metal's d and 0.7 for a metal's p."}, "notes": ["Our DFT code projects the states on free atoms' orbitals, made orthogonal by Löwdin's method, and our own script averages over energy, so counts and shares are approximate.", "A shell's centre is the mean energy of the middle 80% of its filled states, over all its element's atoms, and its marks are the means around their 10% and 90% points. Its count includes its share of the bonds, so a formally empty shell has one too.", "What a shell has below the lowest energy that is counted, as in the 2s bands of N, O and F, is left out, so its count can be short.", "Energies are from the valence-band top, and states are counted down to −12 eV, or −17 for K 3p and Sb 5s. A shell may have gaps between its marks, so its centre is a mean and needn't be a level. Weight in a distant band can pull a mark far out, and the centre too.", "The shares of the highest filled and the lowest empty state are means over any states that are degenerate with them. Those within 0.3 eV can differ, since a flatter band nearby can outweigh that state.", "The rest of the states lies in shells that aren't named, such as most elements' outer s, or in no orbital, as between the atoms. Most metals' empty p shells aren't projected on, so their neighbours' counts and shares take in part of that weight.", "These states are calculated without spin–orbit coupling, which would split Sb 5p.", "The remaining notes are on the crystal's structure and ground state.", "The gap in r²SCAN is typically 20 to 30% too narrow, by our tests."], "structure": {"cell": {"a": 9.124, "b": 10.011, "c": 7.429, "beta": 117.24}, "sites": [["K", "4e", 0, 0.1402, 0.25], ["Sb", "4e", 0, 0.5736, 0.25], ["C", "8f", 0.2207, 0.3903, 0.2958], ["O", "8f", 0.0742, 0.4073, 0.1324], ["O", "8f", 0.1937, 0.2095, 0.6785], ["O", "8f", 0.2462, 0.0114, 0.5763]], "relaxed_in": "r²SCAN", "starting_structure": "a guess, made by putting other elements into a known structure and scaling its cell"}, "values": {"filled_shells": {"K 3p": {"electrons_per_atom": 6.0, "centre_eV": -11.4, "lower_mark_eV": -11.5, "upper_mark_eV": -11.3}, "Sb 5s": {"electrons_per_atom": 1.8, "centre_eV": -5.88, "lower_mark_eV": -9.4, "upper_mark_eV": -0.4}, "Sb 5p": {"electrons_per_atom": 1.4, "centre_eV": -3.59, "lower_mark_eV": -7.4, "upper_mark_eV": -0.6}, "C 2p": {"electrons_per_atom": 1.4, "centre_eV": -5.73, "lower_mark_eV": -7.0, "upper_mark_eV": -4.6}, "O 2p": {"electrons_per_atom": 4.8, "centre_eV": -3.11, "lower_mark_eV": -7.2, "upper_mark_eV": -0.5}}, "shares_within_0.3_eV_of_the_valence_band_top_percent": {"O 2p": 83, "Sb 5s": 11, "Sb 5p": 4, "the rest": 2}, "shares_within_0.3_eV_of_the_conduction_band_bottom_percent": {"Sb 5p": 62, "O 2p": 14, "C 2p": 9, "the rest": 15}, "shares_of_the_highest_filled_state_percent": {"O 2p": 81, "Sb 5s": 14, "Sb 5p": 3, "the rest": 2}, "shares_of_the_lowest_empty_state_percent": {"Sb 5p": 62, "O 2p": 13, "C 2p": 11, "the rest": 14}}, "ground_state": {"method": "r²SCAN", "program": "our DFT code", "energy_above_hull_meV_per_atom": 28, "magnetic_order": "none"}, "notes_on_the_results": {"notes": ["The highest energy at which K 3p holds most of the states is −11.33 eV, and the next band begins 1.70 eV above that."]}, "run_times": {"this_property": ["Our DFT code, r²SCAN single point with density of states (20 atoms, 4×4×4 k-mesh, 9×9×9 k-mesh for the density of states): 58 s on 16 vCPUs (Intel Xeon)."]}}